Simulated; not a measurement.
{"film": "amorphous In–Ga–Zn oxide (In:Ga:Zn = 2:2:1)", "defect": "an added H₂ molecule", "series": "H₂ molecules in amorphous In–Ga–Zn oxide (In:Ga:Zn = 2:2:1), from site to site", "method": "Plane-wave PAW DFT in our DFT code, at the one k-point (¼, ¼, ¼) and at the film's own fixed lattice. r²SCAN found the structures, with the middle of a smooth cutoff at 330 eV in the searches and then at 540 eV. HSE06, DD-PBE0 and HISS are single points at those structures, at 510 eV. DD-PBE0 has 1/ε∞ = 0.278 of exact exchange, by the film's calculated ε∞, and HISS is a double range-separated hybrid. An even number of electrons was relaxed without spin, and then tested for a lower magnetic state in r²SCAN, but in the hybrids only at saddles with a narrow gap. \"HSE06, relaxed\" is no single point, but has each structure converged again in HSE06. At each charge DFT relaxed starting structures about the site, and for a full shell that stayed there a learned potential proposed more. The lowest form at the site was taken, which needn't be the lowest in the cell. Where hops were searched, it then settled, step by step, into any lower minimum that it reaches with its electrons kept, either over less than 0.2 eV or, if that minimum is no hop away, by a way no higher than its lowest hop. Values are for the settled form unless they say otherwise. Only intact H₂ was searched, and a split pair may lie lower. Its turning is treated as a harmonic vibration, which is crude in a wide void. A hop moves an O or H by over 1.5 Å to another site, or changes what an H is bonded to. It keeps any trapped electrons at every minimum and saddle on its way, and in r²SCAN has a barrier back of at least 0.15 eV. Its barrier is r²SCAN's highest saddle over the start, with no zero-point energy or correction for images. Where it has several, those within 0.1 eV of that one were tested too, and some lower ones, as where its prefactor is large. Its rate adds the waiting time over any of them that lengthens the wait by a quarter or more in some method. An untested one may still be the slowest. A rate is along that one way, and counts no time in any minimum but the start. A hop's end may fall further. A single hop may be undone, so these aren't the activation energies of diffusion. Climbing-image nudged elastic bands (NEBs) ran towards the likeliest neighbouring minima. A saddle was sought at each hump, and any that converged was relaxed down both sides, until saddles, or NEBs with no hump, joined the two ends, or a few rounds had run. The lowest hops found are given, with each sort of end in turn. Rates are from harmonic transition-state theory with quantum modes and no thermal expansion, times Skodje and Truhlar's tunnelling factor for a parabolic barrier. A prefactor is one saddle's rate divided by exp(−barrier/kT), so it includes the zero-point energy, which the barrier leaves out. Every method's rate has r²SCAN's prefactor, in which any other mode within 15 cm⁻¹ of zero counts as 15. The modes are the whole cell's, at the lower cutoff. Structures and charges are r²SCAN's. In, Ga and Zn count as bonded to O within 2.65, 2.35 and 2.5 Å, and to H within 2.45, 2.2 and 2.25. A bond to O is broken or made if it passes that by 0.15 Å on both sides. Coordinates are in Å from the O, the vacant site, the H or the middle of two H.", "film's_making": "The film is modelled by 8 cubic, periodic and stoichiometric cells of 168 atoms, with no surface and no hydrogen of their own. A learned potential cooled each from a melt, at 10 K/ps from 1,900 to 700 K, at no pressure. r²SCAN relaxed the cells to zero pressure, though a cube keeps a shear stress of about 1 GPa, and aged them: it put a vacancy (neutral, and +2) or a proton at each O, or a hydride beside each metal atom, relaxed, undid that and relaxed again, and kept any form that was over 0.04 eV lower with no O–O or metal–metal bond. A wider search can still find lower ones. A sputtered or ALD film isn't made so, and its structure may differ.", "known_errors": "At 34 sites r²SCAN's search was repeated with twice the effort and another seed. Of their 50 lowest barriers, 37 stayed within 0.05 eV. The rest moved by a median of 24%, and three several-fold, mostly as the defect began in another form. At the full cutoff and with opposite finite differences, 12 hops' r²SCAN prefactors moved by 0.08 of a decade (root mean square; 20%), but the harmonic approximation itself wasn't tested. Converged again in cells eight times as large, in r²SCAN at the lower cutoff, 61 barriers moved by 0.10 eV (root mean square; 12% of their mean), and most where the defect rearranges the film widely. Nine more had saddles whose filled level lay over r²SCAN's conduction edge or within 0.3 eV of it, and at least four of those ionised. Even with their electrons kept at the defect, the nine fell by 25% on average (17% in HSE06 at those structures), and two by over 75%. At the same structures, 31 r²SCAN barriers differed in VASP by 0.05 eV (root mean square; 6%). Against the RPA at the same structures, 36 barriers of defects with H were on average 12% lower in r²SCAN, and 7 to 8% in HSE06 and DD-PBE0, while HISS's scattered by 12%. For 24 of bare vacancies, the root mean square difference was 5% in HSE06 and DD-PBE0, 10% in r²SCAN and 14% in HISS.", "lab_check": "We found no measured barrier or rate that is known to be this defect's, so these values are unchecked. Models of films' anneals and transistors' drift that were built on like calculations have missed their tests against measurements.", "cell": {"atoms": "In28 Ga28 Zn14 O98", "side_Å": 12.85, "film's_density_g/cm³": 5.88}, "site": "cell 7, site 131, an O that was chosen beside its cell's widest void", "charges": [{"charge": "0", "start": {"hydrogen_is": "H₂", "hydrogen": [{"nearest_O_Å": 2.554, "other_H_Å": 0.746, "Bader_charge_e": -0.04}, {"nearest_O_Å": 2.195, "other_H_Å": 0.746, "Bader_charge_e": 0.02}]}, "search": "66 relaxations at neighbouring places, 40 NEBs and 41 saddles", "ionising": "It can give electrons to the conduction band, as it becomes two hydroxyls. In r²SCAN the lowest such way found has its top 1.83 eV over the start. That is only an upper bound, and has no rate, since the band lies well over its true edge at this k-point.", "hops": [{"hop": "H₂ moves to another place", "saddles_on_the_way": 1, "H_moves_Å": [4.08, 2.99], "film's_change": {"furthest_move": "Ga by 0.63 Å", "move_over_0.5_Å": "1 Ga", "bonds_broken": "1 Ga–O", "bonds_made": "1 Zn–O"}, "saddle": {"its_unstable_mode_moves_most": "H", "hydrogen": [{"nearest_O_Å": 2.004, "its_metals": "Zn at 1.88 Å (4 O)", "other_H_Å": 0.761, "Bader_charge_e": -0.11}, {"nearest_O_Å": 1.778, "its_metals": "Zn at 2.17 Å (4 O)", "other_H_Å": 0.761, "Bader_charge_e": 0.11}], "atoms_within_3.5_Å_of_the_moving_H_xyz": "H 0.00 0.00 0.00; H -0.33 -0.68 -0.05; Zn -1.47 1.17 0.02; O 0.49 1.85 -0.60; O 2.26 -0.78 -0.52; Ga 1.95 0.84 -1.26; O -0.59 -2.39 0.36; O -2.80 -0.33 0.61; O -1.41 1.81 1.88; Ga 0.15 -2.14 2.09; O 1.81 -1.38 2.16; Ga -2.45 -2.12 0.39; O -2.08 2.24 -1.53; O 1.38 0.88 -3.00; In -0.24 2.30 -2.59", "imaginary_wavenumber_cm⁻¹": 311}, "end": {"hydrogen_is": "H₂", "hydrogen": [{"nearest_O_Å": 2.354, "other_H_Å": 0.747, "Bader_charge_e": -0.07}, {"nearest_O_Å": 2.143, "other_H_Å": 0.747, "Bader_charge_e": 0.05}]}, "end_over_the_start_eV": {"r²SCAN": 0.35, "HSE06": 0.33, "DD-PBE0": 0.32, "HISS": 0.28, "HSE06, relaxed": 0.33}, "barrier_eV": {"r²SCAN": 0.83, "HSE06": 0.8, "DD-PBE0": 0.8, "HISS": 0.82, "HSE06, relaxed": 0.8}, "barrier's_range_across_methods": {"eV": 0.03, "percent_of_their_mean": 4}, "zero-point_change_eV": 0.05, "rates": {"100 °C": {"prefactor_THz": 0.55, "log10_of_the_rate_per_second": {"r²SCAN": 0.6, "HSE06": 1.0, "DD-PBE0": 1.0, "HISS": 0.7, "HSE06, relaxed": 0.9}, "range_in_decades": 0.4, "H's_rate_over_D's": 1.2}, "250 °C": {"prefactor_THz": 0.67, "log10_of_the_rate_per_second": {"r²SCAN": 3.9, "HSE06": 4.1, "DD-PBE0": 4.1, "HISS": 3.9, "HSE06, relaxed": 4.1}, "range_in_decades": 0.3, "H's_rate_over_D's": 1.3}, "400 °C": {"prefactor_THz": 0.72, "log10_of_the_rate_per_second": {"r²SCAN": 5.7, "HSE06": 5.9, "DD-PBE0": 5.9, "HISS": 5.7, "HSE06, relaxed": 5.8}, "range_in_decades": 0.2, "H's_rate_over_D's": 1.4}}}, {"hop": "from H₂ to one H on metal and a hydroxyl", "saddles_on_the_way": 1, "H_moves_Å": [1.46, 2.11], "film's_change": {"furthest_move": "Zn by 0.70 Å", "move_over_0.5_Å": "2 Zn, 2 Ga and 1 O", "bonds_broken": "2 Ga–O and 1 Zn–O", "bonds_made": "2 Ga–O and 1 Zn–O"}, "saddle": {"its_unstable_mode_moves_most": "H", "hydrogen": [{"nearest_O_Å": 2.254, "its_metals": "Zn at 1.76 Å (3 O)", "other_H_Å": 0.929, "Bader_charge_e": -0.33}, {"nearest_O_Å": 1.332, "next_O_Å": 2.69, "between_those_O_Å": 2.89, "nearest_O's_metals": "Ga at 1.87 Å (4 O), In at 2.20 Å (6 O)", "its_metals": "Zn at 1.92 Å (3 O)", "other_H_Å": 0.929, "Bader_charge_e": 0.33}], "atoms_within_3.5_Å_of_the_moving_H_xyz": "H 0.00 0.00 0.00; H -0.63 -0.67 -0.16; O 0.82 1.05 0.06; Zn -1.78 0.46 0.55; Ga 2.32 0.20 -0.66; In 0.07 1.67 -1.91; O -1.79 1.75 -0.97; O -1.25 1.18 2.35; O 1.66 0.28 -2.38; O 2.58 -1.41 0.12; O -0.32 -2.89 0.92; O -2.78 -1.06 1.33; O -1.23 0.24 -3.22", "imaginary_wavenumber_cm⁻¹": 746}, "end": {"hydrogen_is": "one H on metal and a hydroxyl", "hydrogen": [{"nearest_O_Å": 2.477, "its_metals": "Zn at 1.62 Å (4 O)", "other_H_Å": 1.574, "Bader_charge_e": -0.44}, {"nearest_O_Å": 0.99, "next_O_Å": 2.79, "between_those_O_Å": 2.89, "nearest_O's_metals": "Ga at 1.91 Å (4 O), In at 2.32 Å (6 O)", "other_H_Å": 1.574, "Bader_charge_e": 0.55}]}, "end_over_the_start_eV": {"r²SCAN": 0.8, "HSE06": 0.74, "DD-PBE0": 0.73, "HISS": 0.75, "HSE06, relaxed": 0.74}, "barrier_eV": {"r²SCAN": 1.08, "HSE06": 1.08, "DD-PBE0": 1.08, "HISS": 1.13, "HSE06, relaxed": 1.07}, "barrier's_range_across_methods": {"eV": 0.06, "percent_of_their_mean": 5}, "zero-point_change_eV": 0.02, "rates": {"100 °C": {"prefactor_THz": 3.5, "log10_of_the_rate_per_second": {"r²SCAN": -2.0, "HSE06": -2.0, "DD-PBE0": -2.1, "HISS": -2.7, "HSE06, relaxed": -1.9}, "range_in_decades": 0.8, "H's_rate_over_D's": 2.0}, "250 °C": {"prefactor_THz": 2.5, "log10_of_the_rate_per_second": {"r²SCAN": 2.0, "HSE06": 2.0, "DD-PBE0": 2.0, "HISS": 1.5, "HSE06, relaxed": 2.1}, "range_in_decades": 0.6, "H's_rate_over_D's": 2.0}, "400 °C": {"prefactor_THz": 1.9, "log10_of_the_rate_per_second": {"r²SCAN": 4.2, "HSE06": 4.2, "DD-PBE0": 4.2, "HISS": 3.8, "HSE06, relaxed": 4.3}, "range_in_decades": 0.4, "H's_rate_over_D's": 1.9}}}, {"hop": "from H₂ to one H on metal and a hydroxyl", "saddles_on_the_way": 2, "H_moves_Å": [2.36, 2.06], "film's_change": {"furthest_move": "O by 1.63 Å", "move_over_0.5_Å": "2 O, 1 Ga, 1 Zn and 1 In", "bonds_broken": "1 In–O, 2 Ga–O and 1 Zn–O", "bonds_made": "2 In–O and 2 Ga–O"}, "saddle": {"its_unstable_mode_moves_most": "H", "hydrogen": [{"nearest_O_Å": 1.244, "next_O_Å": 2.66, "between_those_O_Å": 3.37, "nearest_O's_metals": "Zn at 1.94 Å (4 O), In at 2.18 Å (6 O), In at 2.32 Å (6 O)", "other_H_Å": 1.038, "Bader_charge_e": 0.41}, {"nearest_O_Å": 2.281, "its_metals": "Ga at 1.93 Å (5 O)", "other_H_Å": 1.038, "Bader_charge_e": -0.41}], "atoms_within_3.5_Å_of_the_moving_H_xyz": "H 0.00 0.00 0.00; H -0.72 0.70 -0.27; O 0.83 -0.84 0.38; Zn 2.43 0.17 0.84; O -1.44 -0.76 -2.10; Ga 0.36 -0.69 -2.56; In -0.22 -1.70 2.09; Ga -2.07 1.07 -1.60; O 1.81 0.49 -2.40; O -1.62 -2.77 0.29; O 1.87 1.36 2.26; O 1.01 3.10 -0.25; O -0.97 -0.01 3.16; In 1.79 -2.83 -0.35; O 1.00 -2.37 -2.22", "imaginary_wavenumber_cm⁻¹": 1106}, "end": {"hydrogen_is": "one H on metal and a hydroxyl", "hydrogen": [{"nearest_O_Å": 0.973, "next_O_Å": 2.86, "between_those_O_Å": 3.31, "nearest_O's_metals": "Zn at 1.97 Å (4 O), In at 2.23 Å (5 O), In at 2.32 Å (6 O)", "other_H_Å": 1.94, "Bader_charge_e": 0.59}, {"nearest_O_Å": 2.7, "its_metals": "Ga at 1.57 Å (4 O)", "other_H_Å": 1.94, "Bader_charge_e": -0.42}]}, "end_over_the_start_eV": {"r²SCAN": 0.68, "HSE06": 0.61, "DD-PBE0": 0.6, "HISS": 0.62, "HSE06, relaxed": 0.6}, "barrier_eV": {"r²SCAN": 1.22, "HSE06": 1.29, "DD-PBE0": 1.33, "HISS": 1.53, "HSE06, relaxed": 1.28}, "barrier's_range_across_methods": {"eV": 0.3, "percent_of_their_mean": 23}, "zero-point_change_eV": -0.08, "rates": {"100 °C": {"prefactor_THz": 58.0, "log10_of_the_rate_per_second": {"r²SCAN": -2.8, "HSE06": -3.6, "DD-PBE0": -4.2, "HISS": -6.8, "HSE06, relaxed": -3.6}, "range_in_decades": 4.1, "H's_rate_over_D's": 4.5}, "250 °C": {"prefactor_THz": 15.0, "log10_of_the_rate_per_second": {"r²SCAN": 1.4, "HSE06": 0.8, "DD-PBE0": 0.4, "HISS": -1.5, "HSE06, relaxed": 0.8}, "range_in_decades": 2.9, "H's_rate_over_D's": 3.1}, "400 °C": {"prefactor_THz": 7.6, "log10_of_the_rate_per_second": {"r²SCAN": 3.7, "HSE06": 3.3, "DD-PBE0": 2.9, "HISS": 1.5, "HSE06, relaxed": 3.3}, "range_in_decades": 2.3, "H's_rate_over_D's": 2.5}}}]}], "note_on_the_runs": "A run of rough relaxations has up to four, with the time of all and the steps of the longest.", "run_times": ["rough r²SCAN relaxations of a search, in our DFT code, 18 runs (170 atoms): 141 to 661 s each on 8 vCPUs (AMD EPYC).", "rough r²SCAN bands, with their saddles and descents, in our DFT code, 40 runs (170 atoms): 171 to 2,557 s each on 8 vCPUs (AMD EPYC).", "r²SCAN saddle search and single point, in our DFT code, 4 runs (170 atoms): 283 to 326 s each on 8 vCPUs (AMD EPYC).", "single points in HSE06, DD-PBE0, HISS, with the search for lower states, in our DFT code, 5 runs (170 atoms): 42 to 57 s each on one H200.", "HSE06 saddle search and single point, in our DFT code, 3 runs (170 atoms): 26 to 36 s each on one H200.", "r²SCAN relaxation and single point, in our DFT code, 3 runs (170 atoms): 225 to 264 s each on 8 vCPUs (AMD EPYC).", "HSE06 relaxation and single point, in our DFT code, 3 runs (170 atoms): 21 to 24 s each on one H200.", "the whole cell's rough r²SCAN force constants, by finite differences, in our DFT code, 3 runs (170 atoms): 176 to 194 s each on one H200.", "single points in HSE06, DD-PBE0, HISS, with the search for lower states, in our DFT code (170 atoms): 49 s on one H100.", "the whole cell's rough r²SCAN force constants, by finite differences, in our DFT code (170 atoms): 207 s on one H100."]}